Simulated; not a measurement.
{"series": "Thermal ALD on Rh(111) from RhCp(CO)2", "what_changes": "the co-reactant", "about": "These values are gathered from the members' own records, and the series may have further members that aren't given here. A pair of members is compared in the methods that have both. The methods disagree on it if two put it in opposite orders, each by more than any stated margin, and it's otherwise too close to tell if one is within that margin. Signs are counted likewise. A percentage is null where the mean size is within the margin. Agreement between methods doesn't show that they're right.", "quantities": [{"quantity": "the lowest temperature at which the film grows, limited or not, in K", "methods_and_checks": ["Our own mean-field simulations of thermal ALD on one face of the film, every 25 °C from 50 to 650 °C, with rate constants from plane-wave DFT: rev-vdW-DF2's structures and vibrations, and each functional's single points. Doses are 10 Pa of the precursor for 2 s and 100 Pa of each co-reactant for 10 s. optB88-vdW is close kin to rev-vdW-DF2, and RPBE has no dispersion, which can give a molecule a false barrier to landing. The model has only the film's own surface and buries free carbon only where a quantity says so, so it can miss the decomposition that ends a real window. It assumes that by-products never return, so that an uphill cycle can run, that a dose of Si or B limits itself, and that just one layer of a compound film can react in a cycle, and mixes freely. It also assumes that H and a co-reactant's own species don't crowd the precursor's, though in DFT's layers they do. Many windows rest on that, so a note gives rev-vdW-DF2's value with shared crowding where it differs. Each cycle has its own list of steps, whose choice can change a carbon-bearing precursor's growth hundreds of times, and decide whether there is any. A full layer can jam, since a step's products need their whole size in it, which can give a false lack of growth. Growth can be very sensitive to those sizes: making one residue 7% smaller cut one cycle's a hundredfold, and giving fragments that differ only in H their own sizes, in place of one, moved some onsets by over 200 K, in several functionals alike. Growth counts as the film's where it's near its composition, the precursor doesn't go on depositing with its residues, and no one foreign solid stays favoured, with over one atom a nm² of its foreign elements on the face, through all the doses (in unlimited growth, the precursor's) of the last cycle, or of most of the last ones where they swing. One usually is after some dose, so a real film may be impure. Growth doesn't count as self-limited where a longer dose of the precursor, or of a co-reactant with Al or Zn, was found to raise the deposit steeply, to several layers. All four functionals put every checked deposition from a halide, a carbonyl or RuO4 too far uphill, by about half of its enthalpy's mean size, so a lack of growth, or etching, may be false even where they agree. This model missed our pass mark against published processes (70% of each outcome right, and temperatures within 50 K, better than guessing their median and 75% in order). So did an earlier version, whose cases guided its changes. It ran at its own doses, on flat faces, and is fitted to no case, but wasn't built blind to any. Growth counted, self-limited or not, at any temperature that the paper tried, unless one foreign solid stayed favoured. The figures are rev-vdW-DF2's. Its new cases are too few for a pass. Of 6 processes that grew the metal, it grew it in 3, but all of those are just old cases with one more dose. In 6 that grew an oxide or a nitride, it grew no metal, but nothing else either. For 7 precursors, its temperatures of decomposition were a mean 219 K from the published ones (42% of the absolute temperature; +162 K with its sign), or 120 K (23%; +40 K) if their carbon can become graphite, against 85 K for guessing their median. Many of the published ones are only upper bounds, and one is disputed. On the old cases, which are no test of the changes, it grew the metal in 19 of the 24 that did (RPBE in 4, and rev-vdW-DF2 in 2 if every adsorbate crowds every other), and wrongly in 3 of the 11 that didn't. It was off by 78 K (16%; +58 K) in 18 lowest reported temperatures of growth, against 47 K for guessing, and by 267 K (50%; +255 K) in 8 of decomposition, or 126 K (24%; +37 K) with graphite, against 86 K. Temperatures outside 50 to 650 °C count as those ends, and without graphite 9 of the 15 precursors didn't decompose below 650 °C. Most of the processes that grew the metal burn the ligands of Ru, Rh or Ir, and none confirms the model's growth from a chloride, or of a silicide or an aluminide. The model also missed our pass mark on published processes for Co, Cu, Ni, Pt, W and four nitrides, with no silicide or aluminide among them. They were listed beforehand, but the model was then changed after runs on closely related cycles, and a few weren't calculated. In rev-vdW-DF2 it grew the metal in 13 of 15 that did (7 if every adsorbate crowds every other, and 4 in RPBE), though two of those were only a Cu precursor's own decomposition. The count stayed at 13 until more of nitrogen's steps were added, which made it 14, but that came after these results had been seen, so the gain is no test. It grew the metal in just 2 of 12 more that had been set aside as poorer tests. It grew a conducting nitride in 2 of 10 that did, and only from 450 °C. Of 28 that gave an oxide, another nitride or nothing, it wrongly grew the conductor in 11 (4 with that crowding), and nothing in 14. With O₂ or O₃ as the only co-reactant, all 12 processes of Co, Cu, Ni and W really gave oxides, but it gave the metal in 7. It was off by a mean 122 K (23% of the absolute temperature; +89 K with its sign) in 11 lowest reported temperatures of growth, most of all on the nitrides, against 79 K for guessing their median. In 11 temperatures of decomposition, many only bounds and none on Cu or Ni, it was off by 264 K (51%; +264 K), or 135 K (26%; +84 K) with graphite, against 66 K. Those figures count as 650 °C the 2 that didn't grow below that, and the 7 that didn't decompose (1 with graphite)."], "members": [{"member": "(CH3)2NNH2", "note": "None up to 923 K in rev-vdW-DF2, r²SCAN+rVV10 and optB88-vdW. With shared crowding, 823 K. The cycles already deposit from 723 K in rev-vdW-DF2 (solid C), 823 K in r²SCAN+rVV10 (solid C), 673 K in optB88-vdW (solid C) and 648 K in RPBE (solid C), and only the favouring of that solid keeps this from counting. How much of it would form wasn't calculated. The precursor's carbon has no sink in the model's main runs, so any that stays shuts the face, and limits the growth by assumption. A lack of deposition by the precursor alone, or a window's upper end, is therefore no sign that it's stable. In the other limit, if its carbon can also become graphite with no barrier, which may be too easy, the precursor alone first goes on depositing at 400 °C in rev-vdW-DF2. Only bare C atoms and chains become graphite, so any other fragments can jam the face, and delay that by over 100 K. At 400 °C in rev-vdW-DF2; 400 °C in optB88-vdW; 525 °C in RPBE the cycles don't settle, but swing, and their mean is given. Such swings need the model's uniform layer, and may not be real.", "RPBE": 798.0}, {"member": "(CH3)3CNH2", "note": "None up to 923 K in rev-vdW-DF2, r²SCAN+rVV10, optB88-vdW and RPBE. The cycles already deposit from 923 K in rev-vdW-DF2 (solid C) and 898 K in optB88-vdW (solid C), and only the favouring of that solid keeps this from counting. How much of it would form wasn't calculated. The precursor's carbon has no sink in the model's main runs, so any that stays shuts the face, and limits the growth by assumption. A lack of deposition by the precursor alone, or a window's upper end, is therefore no sign that it's stable. In the other limit, if its carbon can also become graphite with no barrier, which may be too easy, the precursor alone first goes on depositing at 400 °C in rev-vdW-DF2. Only bare C atoms and chains become graphite, so any other fragments can jam the face, and delay that by over 100 K."}, {"member": "CH3CH(CH3)OH", "note": "None up to 923 K in rev-vdW-DF2, r²SCAN+rVV10, optB88-vdW and RPBE. The cycles already deposit from 923 K in rev-vdW-DF2 (solid C) and 873 K in optB88-vdW (solid C), and only the favouring of that solid keeps this from counting. How much of it would form wasn't calculated. The precursor's carbon has no sink in the model's main runs, so any that stays shuts the face, and limits the growth by assumption. A lack of deposition by the precursor alone, or a window's upper end, is therefore no sign that it's stable. In the other limit, if its carbon can also become graphite with no barrier, which may be too easy, the precursor alone first goes on depositing at 400 °C in rev-vdW-DF2. Only bare C atoms and chains become graphite, so any other fragments can jam the face, and delay that by over 100 K."}, {"member": "CH3CH2I and then H2", "note": "With shared crowding, 598 K. The cycles already deposit from 348 K in optB88-vdW (solid C), and only the favouring of that solid keeps this from counting. How much of it would form wasn't calculated. At 350 °C rev-vdW-DF2 favours solid C after RhCp(CO)2, by 1.09 eV an atom; and C after CH3CH2I, by 1.07 eV an atom. The model keeps such atoms on top, for another dose to remove, so a real film may be less pure, or that solid. The precursor's carbon has no sink in the model's main runs, so any that stays shuts the face, and limits the growth by assumption. A lack of deposition by the precursor alone, or a window's upper end, is therefore no sign that it's stable. In the other limit, if its carbon can also become graphite with no barrier, which may be too easy, the precursor alone first goes on depositing at 400 °C in rev-vdW-DF2. Only bare C atoms and chains become graphite, so any other fragments can jam the face, and delay that by over 100 K. ", "rev-vdW-DF2": 373.0, "r²SCAN+rVV10": 423.0, "optB88-vdW": 598.0, "RPBE": 348.0}, {"member": "CH3CH2OH", "note": "None up to 923 K in rev-vdW-DF2, r²SCAN+rVV10, optB88-vdW and RPBE. The cycles already deposit from 898 K in rev-vdW-DF2 (solid C) and 873 K in optB88-vdW (solid C), and only the favouring of that solid keeps this from counting. How much of it would form wasn't calculated. The precursor's carbon has no sink in the model's main runs, so any that stays shuts the face, and limits the growth by assumption. A lack of deposition by the precursor alone, or a window's upper end, is therefore no sign that it's stable. In the other limit, if its carbon can also become graphite with no barrier, which may be too easy, the precursor alone first goes on depositing at 400 °C in rev-vdW-DF2. Only bare C atoms and chains become graphite, so any other fragments can jam the face, and delay that by over 100 K."}, {"member": "CH3OH", "note": "None up to 923 K in rev-vdW-DF2, r²SCAN+rVV10, optB88-vdW and RPBE. The cycles already deposit from 898 K in rev-vdW-DF2 (solid C) and 873 K in optB88-vdW (solid C), and only the favouring of that solid keeps this from counting. How much of it would form wasn't calculated. The precursor's carbon has no sink in the model's main runs, so any that stays shuts the face, and limits the growth by assumption. A lack of deposition by the precursor alone, or a window's upper end, is therefore no sign that it's stable. In the other limit, if its carbon can also become graphite with no barrier, which may be too easy, the precursor alone first goes on depositing at 400 °C in rev-vdW-DF2. Only bare C atoms and chains become graphite, so any other fragments can jam the face, and delay that by over 100 K."}, {"member": "H2", "note": "With shared crowding, 598 K. The cycles already deposit from 373 K in optB88-vdW (solid C), and only the favouring of that solid keeps this from counting. How much of it would form wasn't calculated. At 350 °C rev-vdW-DF2 favours solid C after RhCp(CO)2, by 1.09 eV an atom. The model keeps such atoms on top, for another dose to remove, so a real film may be less pure, or that solid. The precursor's carbon has no sink in the model's main runs, so any that stays shuts the face, and limits the growth by assumption. A lack of deposition by the precursor alone, or a window's upper end, is therefore no sign that it's stable. In the other limit, if its carbon can also become graphite with no barrier, which may be too easy, the precursor alone first goes on depositing at 400 °C in rev-vdW-DF2. Only bare C atoms and chains become graphite, so any other fragments can jam the face, and delay that by over 100 K. ", "rev-vdW-DF2": 373.0, "r²SCAN+rVV10": 423.0, "optB88-vdW": 598.0, "RPBE": 348.0}, {"member": "H2O", "note": "With shared crowding, 898 K. The cycles already deposit from 673 K in rev-vdW-DF2 (solid C), 673 K in r²SCAN+rVV10 (solid C), 348 K in optB88-vdW (solid C) and 598 K in RPBE (solid C), and only the favouring of that solid keeps this from counting. How much of it would form wasn't calculated. The precursor's carbon has no sink in the model's main runs, so any that stays shuts the face, and limits the growth by assumption. A lack of deposition by the precursor alone, or a window's upper end, is therefore no sign that it's stable. In the other limit, if its carbon can also become graphite with no barrier, which may be too easy, the precursor alone first goes on depositing at 400 °C in rev-vdW-DF2. Only bare C atoms and chains become graphite, so any other fragments can jam the face, and delay that by over 100 K. At 400 to 425 °C in r²SCAN+rVV10 the cycles don't settle, but swing, and their mean is given. Such swings need the model's uniform layer, and may not be real.", "rev-vdW-DF2": 698.0, "r²SCAN+rVV10": 698.0, "optB88-vdW": 698.0, "RPBE": 923.0}, {"member": "H2O2", "note": "Perhaps lower in rev-vdW-DF2. With shared crowding, 698 K. The cycles already deposit from 348 K in r²SCAN+rVV10 (solid Rh2O3), 398 K in optB88-vdW (solid C) and 473 K in RPBE (solid C), and only the favouring of that solid keeps this from counting. How much of it would form wasn't calculated. At 300 °C rev-vdW-DF2 favours solid C after RhCp(CO)2, by 0.87 eV an atom; and RhO2 after H2O2, by 0.09 eV an atom. The model keeps such atoms on top, for another dose to remove, so a real film may be less pure, or that solid. Its outcome depends on steps whose tops weren't found. The precursor's carbon has no sink in the model's main runs, so any that stays shuts the face, and limits the growth by assumption. A lack of deposition by the precursor alone, or a window's upper end, is therefore no sign that it's stable. In the other limit, if its carbon can also become graphite with no barrier, which may be too easy, the precursor alone first goes on depositing at 400 °C in rev-vdW-DF2. Only bare C atoms and chains become graphite, so any other fragments can jam the face, and delay that by over 100 K. ", "rev-vdW-DF2": 323.0, "r²SCAN+rVV10": 548.0, "optB88-vdW": 473.0, "RPBE": 573.0}, {"member": "HCHO", "note": "None up to 923 K in rev-vdW-DF2, r²SCAN+rVV10, optB88-vdW and RPBE. The cycles already deposit from 898 K in rev-vdW-DF2 (solid C), 373 K in optB88-vdW (solid C) and 698 K in RPBE (solid C), and only the favouring of that solid keeps this from counting. How much of it would form wasn't calculated. The precursor's carbon has no sink in the model's main runs, so any that stays shuts the face, and limits the growth by assumption. A lack of deposition by the precursor alone, or a window's upper end, is therefore no sign that it's stable. In the other limit, if its carbon can also become graphite with no barrier, which may be too easy, the precursor alone first goes on depositing at 400 °C in rev-vdW-DF2. Only bare C atoms and chains become graphite, so any other fragments can jam the face, and delay that by over 100 K. "}, {"member": "HCOOH", "note": "None up to 923 K in RPBE. With shared crowding, 798 K. The cycles already deposit from 398 K in rev-vdW-DF2 (solid C), 748 K in r²SCAN+rVV10 (solid C), 698 K in optB88-vdW (solid C) and 748 K in RPBE (solid C), and only the favouring of that solid keeps this from counting. How much of it would form wasn't calculated. The precursor's carbon has no sink in the model's main runs, so any that stays shuts the face, and limits the growth by assumption. A lack of deposition by the precursor alone, or a window's upper end, is therefore no sign that it's stable. In the other limit, if its carbon can also become graphite with no barrier, which may be too easy, the precursor alone first goes on depositing at 400 °C in rev-vdW-DF2. Only bare C atoms and chains become graphite, so any other fragments can jam the face, and delay that by over 100 K. ", "rev-vdW-DF2": 773.0, "r²SCAN+rVV10": 798.0, "optB88-vdW": 748.0}, {"member": "HI and then H2", "note": "With shared crowding, 598 K. The cycles already deposit from 373 K in rev-vdW-DF2 (solid C) and 373 K in optB88-vdW (solid C), and only the favouring of that solid keeps this from counting. How much of it would form wasn't calculated. At 350 °C rev-vdW-DF2 favours solid C after RhCp(CO)2, by 1.09 eV an atom; and C after HI, by 0.83 eV an atom. The model keeps such atoms on top, for another dose to remove, so a real film may be less pure, or that solid. The precursor's carbon has no sink in the model's main runs, so any that stays shuts the face, and limits the growth by assumption. A lack of deposition by the precursor alone, or a window's upper end, is therefore no sign that it's stable. In the other limit, if its carbon can also become graphite with no barrier, which may be too easy, the precursor alone first goes on depositing at 400 °C in rev-vdW-DF2. Only bare C atoms and chains become graphite, so any other fragments can jam the face, and delay that by over 100 K. ", "rev-vdW-DF2": 573.0, "r²SCAN+rVV10": 423.0, "optB88-vdW": 598.0, "RPBE": 348.0}, {"member": "N2H4", "note": "With shared crowding, 798 K. The cycles already deposit from 673 K in rev-vdW-DF2 (solid C), 673 K in optB88-vdW (solid C) and 598 K in RPBE (solid C), and only the favouring of that solid keeps this from counting. How much of it would form wasn't calculated. The precursor's carbon has no sink in the model's main runs, so any that stays shuts the face, and limits the growth by assumption. A lack of deposition by the precursor alone, or a window's upper end, is therefore no sign that it's stable. In the other limit, if its carbon can also become graphite with no barrier, which may be too easy, the precursor alone first goes on depositing at 400 °C in rev-vdW-DF2. Only bare C atoms and chains become graphite, so any other fragments can jam the face, and delay that by over 100 K. At 400 °C in r²SCAN+rVV10, where no growth is given, Rh starts to deposit within 200 more cycles, though perhaps not as the pure film. A functional was run so long at one temperature at most, so growth may start late at others too. At 400 °C in rev-vdW-DF2; 400 °C in optB88-vdW the cycles don't settle, but swing, and their mean is given. Such swings need the model's uniform layer, and may not be real.", "rev-vdW-DF2": 698.0, "r²SCAN+rVV10": 698.0, "optB88-vdW": 698.0, "RPBE": 648.0}, {"member": "N2O", "note": "With shared crowding, 798 K. The cycles already deposit from 473 K in rev-vdW-DF2 (solid C), 523 K in r²SCAN+rVV10 (solid C), 423 K in optB88-vdW (solid C) and 548 K in RPBE (solid C), and only the favouring of that solid keeps this from counting. How much of it would form wasn't calculated. At 350 °C rev-vdW-DF2 favours solid C after RhCp(CO)2, by 0.85 eV an atom; and RhO2 after N2O, by 0.07 eV an atom. The model keeps such atoms on top, for another dose to remove, so a real film may be less pure, or that solid. The precursor's carbon has no sink in the model's main runs, so any that stays shuts the face, and limits the growth by assumption. A lack of deposition by the precursor alone, or a window's upper end, is therefore no sign that it's stable. In the other limit, if its carbon can also become graphite with no barrier, which may be too easy, the precursor alone first goes on depositing at 400 °C in rev-vdW-DF2. Only bare C atoms and chains become graphite, so any other fragments can jam the face, and delay that by over 100 K.", "rev-vdW-DF2": 548.0, "r²SCAN+rVV10": 598.0, "optB88-vdW": 523.0, "RPBE": 673.0}, {"member": "NH3", "note": "None up to 923 K in RPBE. With shared crowding, none. The cycles already deposit from 823 K in RPBE (solid C), and only the favouring of that solid keeps this from counting. How much of it would form wasn't calculated. At 425 °C, in most or all of the last cycles, rev-vdW-DF2 favours solid C after RhCp(CO)2, by 1.10 eV an atom. The model keeps such atoms on top, for another dose to remove, so a real film may be less pure, or that solid. The precursor's carbon has no sink in the model's main runs, so any that stays shuts the face, and limits the growth by assumption. A lack of deposition by the precursor alone, or a window's upper end, is therefore no sign that it's stable. In the other limit, if its carbon can also become graphite with no barrier, which may be too easy, the precursor alone first goes on depositing at 400 °C in rev-vdW-DF2. Only bare C atoms and chains become graphite, so any other fragments can jam the face, and delay that by over 100 K. At 400 to 425 °C in rev-vdW-DF2; 450 °C in r²SCAN+rVV10; 400 to 425 °C in optB88-vdW the cycles don't settle, but swing, and their mean is given. Such swings need the model's uniform layer, and may not be real.", "rev-vdW-DF2": 698.0, "r²SCAN+rVV10": 723.0, "optB88-vdW": 698.0}, {"member": "NH3 and then H2", "note": "With shared crowding, 598 K. The cycles already deposit from 348 K in optB88-vdW (solid C), and only the favouring of that solid keeps this from counting. How much of it would form wasn't calculated. At 350 °C rev-vdW-DF2 favours solid C after RhCp(CO)2, by 1.09 eV an atom; and C after NH3, by 0.97 eV an atom. The model keeps such atoms on top, for another dose to remove, so a real film may be less pure, or that solid. The precursor's carbon has no sink in the model's main runs, so any that stays shuts the face, and limits the growth by assumption. A lack of deposition by the precursor alone, or a window's upper end, is therefore no sign that it's stable. In the other limit, if its carbon can also become graphite with no barrier, which may be too easy, the precursor alone first goes on depositing at 400 °C in rev-vdW-DF2. Only bare C atoms and chains become graphite, so any other fragments can jam the face, and delay that by over 100 K. ", "rev-vdW-DF2": 373.0, "r²SCAN+rVV10": 423.0, "optB88-vdW": 598.0, "RPBE": 348.0}, {"member": "O2", "note": "With shared crowding, 673 K. The cycles already deposit from 398 K in rev-vdW-DF2 (solid C), 423 K in r²SCAN+rVV10 (solid C) and 373 K in optB88-vdW (solid C), and only the favouring of that solid keeps this from counting. How much of it would form wasn't calculated. At 275 °C rev-vdW-DF2 favours solid C after RhCp(CO)2, by 0.89 eV an atom; and RhO2 after O2, by 0.39 eV an atom. The model keeps such atoms on top, for another dose to remove, so a real film may be less pure, or that solid. The precursor's carbon has no sink in the model's main runs, so any that stays shuts the face, and limits the growth by assumption. A lack of deposition by the precursor alone, or a window's upper end, is therefore no sign that it's stable. In the other limit, if its carbon can also become graphite with no barrier, which may be too easy, the precursor alone first goes on depositing at 400 °C in rev-vdW-DF2. Only bare C atoms and chains become graphite, so any other fragments can jam the face, and delay that by over 100 K. RhO2 leaves as fast as its vapour pressure in the model allows at 350 to 400 °C in RPBE. That rate is an upper bound, and the pressure can be several powers of ten off, so any etching, onset or end of growth there is unsure.", "rev-vdW-DF2": 423.0, "r²SCAN+rVV10": 498.0, "optB88-vdW": 398.0, "RPBE": 498.0}, {"member": "O2 and then CH3OH", "note": "With shared crowding, 673 K. The cycles already deposit from 373 K in rev-vdW-DF2 (solid C), 423 K in r²SCAN+rVV10 (solid C), 373 K in optB88-vdW (solid C) and 473 K in RPBE (solid C), and only the favouring of that solid keeps this from counting. How much of it would form wasn't calculated. At 275 °C rev-vdW-DF2 favours solid C after RhCp(CO)2, by 0.97 eV an atom; and RhO2 after O2, by 0.39 eV an atom; and C after CH3OH, by 0.21 eV an atom. The model keeps such atoms on top, for another dose to remove, so a real film may be less pure, or that solid. Its outcome depends on steps whose tops weren't found. The precursor's carbon has no sink in the model's main runs, so any that stays shuts the face, and limits the growth by assumption. A lack of deposition by the precursor alone, or a window's upper end, is therefore no sign that it's stable. In the other limit, if its carbon can also become graphite with no barrier, which may be too easy, the precursor alone first goes on depositing at 400 °C in rev-vdW-DF2. Only bare C atoms and chains become graphite, so any other fragments can jam the face, and delay that by over 100 K. RhO2 leaves as fast as its vapour pressure in the model allows at 350 to 400 °C in RPBE. That rate is an upper bound, and the pressure can be several powers of ten off, so any etching, onset or end of growth there is unsure.", "rev-vdW-DF2": 398.0, "r²SCAN+rVV10": 498.0, "optB88-vdW": 398.0, "RPBE": 498.0}, {"member": "O2 and then H2", "note": "Perhaps lower in r²SCAN+rVV10. With shared crowding, 573 K. The cycles already deposit from 423 K in RPBE (solid C), and only the favouring of that solid keeps this from counting. How much of it would form wasn't calculated. At 250 °C rev-vdW-DF2 favours solid C after RhCp(CO)2, by 0.98 eV an atom; and RhO2 after O2, by 0.38 eV an atom. The model keeps such atoms on top, for another dose to remove, so a real film may be less pure, or that solid. The precursor's carbon has no sink in the model's main runs, so any that stays shuts the face, and limits the growth by assumption. A lack of deposition by the precursor alone, or a window's upper end, is therefore no sign that it's stable. In the other limit, if its carbon can also become graphite with no barrier, which may be too easy, the precursor alone first goes on depositing at 400 °C in rev-vdW-DF2. Only bare C atoms and chains become graphite, so any other fragments can jam the face, and delay that by over 100 K. RhO2 leaves as fast as its vapour pressure in the model allows at 350 to 400 °C in RPBE. That rate is an upper bound, and the pressure can be several powers of ten off, so any etching, onset or end of growth there is unsure. ", "rev-vdW-DF2": 373.0, "r²SCAN+rVV10": 323.0, "optB88-vdW": 373.0, "RPBE": 498.0}, {"member": "O2 and then NH3", "note": "With shared crowding, 648 K. The cycles already deposit from 373 K in rev-vdW-DF2 (solid C), 423 K in r²SCAN+rVV10 (solid C), 373 K in optB88-vdW (solid C) and 473 K in RPBE (solid C), and only the favouring of that solid keeps this from counting. How much of it would form wasn't calculated. At 275 °C rev-vdW-DF2 favours solid C after RhCp(CO)2, by 0.89 eV an atom; and RhO2 after O2, by 0.39 eV an atom; and RhO2 after NH3, by 0.39 eV an atom. The model keeps such atoms on top, for another dose to remove, so a real film may be less pure, or that solid. The precursor's carbon has no sink in the model's main runs, so any that stays shuts the face, and limits the growth by assumption. A lack of deposition by the precursor alone, or a window's upper end, is therefore no sign that it's stable. In the other limit, if its carbon can also become graphite with no barrier, which may be too easy, the precursor alone first goes on depositing at 400 °C in rev-vdW-DF2. Only bare C atoms and chains become graphite, so any other fragments can jam the face, and delay that by over 100 K. RhO2 leaves as fast as its vapour pressure in the model allows at 350 to 400 °C in RPBE. That rate is an upper bound, and the pressure can be several powers of ten off, so any etching, onset or end of growth there is unsure.", "rev-vdW-DF2": 423.0, "r²SCAN+rVV10": 498.0, "optB88-vdW": 398.0, "RPBE": 498.0}, {"member": "O3", "note": "With shared crowding, 773 K. The cycles already deposit from 423 K in r²SCAN+rVV10 (solid Rh2O3), and only the favouring of that solid keeps this from counting. How much of it would form wasn't calculated. At 275 °C rev-vdW-DF2 favours solid C after RhCp(CO)2, by 0.88 eV an atom; and RhO2 after O3, by 1.21 eV an atom. The model keeps such atoms on top, for another dose to remove, so a real film may be less pure, or that solid. The precursor's carbon has no sink in the model's main runs, so any that stays shuts the face, and limits the growth by assumption. A lack of deposition by the precursor alone, or a window's upper end, is therefore no sign that it's stable. In the other limit, if its carbon can also become graphite with no barrier, which may be too easy, the precursor alone first goes on depositing at 400 °C in rev-vdW-DF2. Only bare C atoms and chains become graphite, so any other fragments can jam the face, and delay that by over 100 K.", "rev-vdW-DF2": 398.0, "r²SCAN+rVV10": 448.0, "optB88-vdW": 398.0, "RPBE": 523.0}, {"member": "O3 and then H2", "note": "With shared crowding, 398 K. At 250 °C rev-vdW-DF2 favours solid C after RhCp(CO)2, by 0.95 eV an atom; and RhO2 after O3, by 1.24 eV an atom. The model keeps such atoms on top, for another dose to remove, so a real film may be less pure, or that solid. Its outcome depends on steps whose tops weren't found. The precursor's carbon has no sink in the model's main runs, so any that stays shuts the face, and limits the growth by assumption. A lack of deposition by the precursor alone, or a window's upper end, is therefore no sign that it's stable. In the other limit, if its carbon can also become graphite with no barrier, which may be too easy, the precursor alone first goes on depositing at 400 °C in rev-vdW-DF2. Only bare C atoms and chains become graphite, so any other fragments can jam the face, and delay that by over 100 K.", "rev-vdW-DF2": 373.0, "r²SCAN+rVV10": 373.0, "optB88-vdW": 373.0, "RPBE": 398.0}, {"member": "chd", "note": "None up to 923 K in rev-vdW-DF2, r²SCAN+rVV10, optB88-vdW and RPBE. The cycles already deposit from 373 K in rev-vdW-DF2 (solid C), 398 K in r²SCAN+rVV10 (solid C), 898 K in optB88-vdW (solid C) and 773 K in RPBE (solid C), and only the favouring of that solid keeps this from counting. How much of it would form wasn't calculated. The precursor's carbon has no sink in the model's main runs, so any that stays shuts the face, and limits the growth by assumption. A lack of deposition by the precursor alone, or a window's upper end, is therefore no sign that it's stable. In the other limit, if its carbon can also become graphite with no barrier, which may be too easy, the precursor alone first goes on depositing at 400 °C in rev-vdW-DF2. Only bare C atoms and chains become graphite, so any other fragments can jam the face, and delay that by over 100 K. "}], "agreement": {"margin": 25.0, "all methods but RPBE": {"on_each_member's_sign": {"agree": 16, "disagree": 0}, "on_each_pair's_order": {"agree": 60, "disagree": 26, "too_close_to_tell": 34}}, "all methods": {"on_each_member's_sign": {"agree": 16, "disagree": 0}, "on_each_pair's_order": {"agree": 57, "disagree": 39, "too_close_to_tell": 24}}, "r²SCAN+rVV10 against rev-vdW-DF2": {"on_each_member's_sign": {"agree": 16, "disagree": 0}, "on_each_pair's_order": {"agree": 73, "disagree": 13, "too_close_to_tell": 34}, "mean_difference": 35.9, "mean_absolute_difference_as_percent_of_the_mean_size": 12.5, "mean_absolute_difference_in_changes_between_members_as_percent_of_their_mean_size": 48.5}, "optB88-vdW against rev-vdW-DF2": {"on_each_member's_sign": {"agree": 16, "disagree": 0}, "on_each_pair's_order": {"agree": 68, "disagree": 15, "too_close_to_tell": 37}, "mean_difference": 46.9, "mean_absolute_difference_as_percent_of_the_mean_size": 12.2, "mean_absolute_difference_in_changes_between_members_as_percent_of_their_mean_size": 57.9}, "RPBE against rev-vdW-DF2": {"on_each_member's_sign": {"agree": 14, "disagree": 0}, "on_each_pair's_order": {"agree": 41, "disagree": 16, "too_close_to_tell": 34}, "mean_difference": 55.4, "mean_absolute_difference_as_percent_of_the_mean_size": 23.2, "mean_absolute_difference_in_changes_between_members_as_percent_of_their_mean_size": 105.9}}}, {"quantity": "the width of the film's window of self-limited growth up to 400 °C, in K (25 for each temperature in it)", "methods_and_checks": ["Our own mean-field simulations of thermal ALD on one face of the film, every 25 °C from 50 to 650 °C, with rate constants from plane-wave DFT: rev-vdW-DF2's structures and vibrations, and each functional's single points. Doses are 10 Pa of the precursor for 2 s and 100 Pa of each co-reactant for 10 s. optB88-vdW is close kin to rev-vdW-DF2, and RPBE has no dispersion, which can give a molecule a false barrier to landing. The model has only the film's own surface and buries free carbon only where a quantity says so, so it can miss the decomposition that ends a real window. It assumes that by-products never return, so that an uphill cycle can run, that a dose of Si or B limits itself, and that just one layer of a compound film can react in a cycle, and mixes freely. It also assumes that H and a co-reactant's own species don't crowd the precursor's, though in DFT's layers they do. Many windows rest on that, so a note gives rev-vdW-DF2's value with shared crowding where it differs. Each cycle has its own list of steps, whose choice can change a carbon-bearing precursor's growth hundreds of times, and decide whether there is any. A full layer can jam, since a step's products need their whole size in it, which can give a false lack of growth. Growth can be very sensitive to those sizes: making one residue 7% smaller cut one cycle's a hundredfold, and giving fragments that differ only in H their own sizes, in place of one, moved some onsets by over 200 K, in several functionals alike. Growth counts as the film's where it's near its composition, the precursor doesn't go on depositing with its residues, and no one foreign solid stays favoured, with over one atom a nm² of its foreign elements on the face, through all the doses (in unlimited growth, the precursor's) of the last cycle, or of most of the last ones where they swing. One usually is after some dose, so a real film may be impure. Growth doesn't count as self-limited where a longer dose of the precursor, or of a co-reactant with Al or Zn, was found to raise the deposit steeply, to several layers. All four functionals put every checked deposition from a halide, a carbonyl or RuO4 too far uphill, by about half of its enthalpy's mean size, so a lack of growth, or etching, may be false even where they agree. This model missed our pass mark against published processes (70% of each outcome right, and temperatures within 50 K, better than guessing their median and 75% in order). So did an earlier version, whose cases guided its changes. It ran at its own doses, on flat faces, and is fitted to no case, but wasn't built blind to any. Growth counted, self-limited or not, at any temperature that the paper tried, unless one foreign solid stayed favoured. The figures are rev-vdW-DF2's. Its new cases are too few for a pass. Of 6 processes that grew the metal, it grew it in 3, but all of those are just old cases with one more dose. In 6 that grew an oxide or a nitride, it grew no metal, but nothing else either. For 7 precursors, its temperatures of decomposition were a mean 219 K from the published ones (42% of the absolute temperature; +162 K with its sign), or 120 K (23%; +40 K) if their carbon can become graphite, against 85 K for guessing their median. Many of the published ones are only upper bounds, and one is disputed. On the old cases, which are no test of the changes, it grew the metal in 19 of the 24 that did (RPBE in 4, and rev-vdW-DF2 in 2 if every adsorbate crowds every other), and wrongly in 3 of the 11 that didn't. It was off by 78 K (16%; +58 K) in 18 lowest reported temperatures of growth, against 47 K for guessing, and by 267 K (50%; +255 K) in 8 of decomposition, or 126 K (24%; +37 K) with graphite, against 86 K. Temperatures outside 50 to 650 °C count as those ends, and without graphite 9 of the 15 precursors didn't decompose below 650 °C. Most of the processes that grew the metal burn the ligands of Ru, Rh or Ir, and none confirms the model's growth from a chloride, or of a silicide or an aluminide. The model also missed our pass mark on published processes for Co, Cu, Ni, Pt, W and four nitrides, with no silicide or aluminide among them. They were listed beforehand, but the model was then changed after runs on closely related cycles, and a few weren't calculated. In rev-vdW-DF2 it grew the metal in 13 of 15 that did (7 if every adsorbate crowds every other, and 4 in RPBE), though two of those were only a Cu precursor's own decomposition. The count stayed at 13 until more of nitrogen's steps were added, which made it 14, but that came after these results had been seen, so the gain is no test. It grew the metal in just 2 of 12 more that had been set aside as poorer tests. It grew a conducting nitride in 2 of 10 that did, and only from 450 °C. Of 28 that gave an oxide, another nitride or nothing, it wrongly grew the conductor in 11 (4 with that crowding), and nothing in 14. With O₂ or O₃ as the only co-reactant, all 12 processes of Co, Cu, Ni and W really gave oxides, but it gave the metal in 7. It was off by a mean 122 K (23% of the absolute temperature; +89 K with its sign) in 11 lowest reported temperatures of growth, most of all on the nitrides, against 79 K for guessing their median. In 11 temperatures of decomposition, many only bounds and none on Cu or Ni, it was off by 264 K (51%; +264 K), or 135 K (26%; +84 K) with graphite, against 66 K. Those figures count as 650 °C the 2 that didn't grow below that, and the 7 that didn't decompose (1 with graphite)."], "members": [{"member": "(CH3)2NNH2", "note": "The precursor's carbon has no sink in the model's main runs, so any that stays shuts the face, and limits the growth by assumption. A lack of deposition by the precursor alone, or a window's upper end, is therefore no sign that it's stable. In the other limit, if its carbon can also become graphite with no barrier, which may be too easy, the precursor alone first goes on depositing at 400 °C in rev-vdW-DF2. Only bare C atoms and chains become graphite, so any other fragments can jam the face, and delay that by over 100 K. At 400 °C in rev-vdW-DF2; 400 °C in optB88-vdW; 525 °C in RPBE the cycles don't settle, but swing, and their mean is given. Such swings need the model's uniform layer, and may not be real.", "rev-vdW-DF2": 0.0, "r²SCAN+rVV10": 0.0, "optB88-vdW": 0.0, "RPBE": 0.0}, {"member": "(CH3)3CNH2", "note": "The precursor's carbon has no sink in the model's main runs, so any that stays shuts the face, and limits the growth by assumption. A lack of deposition by the precursor alone, or a window's upper end, is therefore no sign that it's stable. In the other limit, if its carbon can also become graphite with no barrier, which may be too easy, the precursor alone first goes on depositing at 400 °C in rev-vdW-DF2. Only bare C atoms and chains become graphite, so any other fragments can jam the face, and delay that by over 100 K.", "rev-vdW-DF2": 0.0, "r²SCAN+rVV10": 0.0, "optB88-vdW": 0.0, "RPBE": 0.0}, {"member": "CH3CH(CH3)OH", "note": "The precursor's carbon has no sink in the model's main runs, so any that stays shuts the face, and limits the growth by assumption. A lack of deposition by the precursor alone, or a window's upper end, is therefore no sign that it's stable. In the other limit, if its carbon can also become graphite with no barrier, which may be too easy, the precursor alone first goes on depositing at 400 °C in rev-vdW-DF2. Only bare C atoms and chains become graphite, so any other fragments can jam the face, and delay that by over 100 K.", "rev-vdW-DF2": 0.0, "r²SCAN+rVV10": 0.0, "optB88-vdW": 0.0, "RPBE": 0.0}, {"member": "CH3CH2I and then H2", "note": "With shared crowding, 100 K. At 350 °C rev-vdW-DF2 favours solid C after RhCp(CO)2, by 1.09 eV an atom; and C after CH3CH2I, by 1.07 eV an atom. The model keeps such atoms on top, for another dose to remove, so a real film may be less pure, or that solid. The precursor's carbon has no sink in the model's main runs, so any that stays shuts the face, and limits the growth by assumption. A lack of deposition by the precursor alone, or a window's upper end, is therefore no sign that it's stable. In the other limit, if its carbon can also become graphite with no barrier, which may be too easy, the precursor alone first goes on depositing at 400 °C in rev-vdW-DF2. Only bare C atoms and chains become graphite, so any other fragments can jam the face, and delay that by over 100 K. ", "rev-vdW-DF2": 150.0, "r²SCAN+rVV10": 250.0, "optB88-vdW": 100.0, "RPBE": 25.0}, {"member": "CH3CH2OH", "note": "The precursor's carbon has no sink in the model's main runs, so any that stays shuts the face, and limits the growth by assumption. A lack of deposition by the precursor alone, or a window's upper end, is therefore no sign that it's stable. In the other limit, if its carbon can also become graphite with no barrier, which may be too easy, the precursor alone first goes on depositing at 400 °C in rev-vdW-DF2. Only bare C atoms and chains become graphite, so any other fragments can jam the face, and delay that by over 100 K.", "rev-vdW-DF2": 0.0, "r²SCAN+rVV10": 0.0, "optB88-vdW": 0.0, "RPBE": 0.0}, {"member": "CH3OH", "note": "The precursor's carbon has no sink in the model's main runs, so any that stays shuts the face, and limits the growth by assumption. A lack of deposition by the precursor alone, or a window's upper end, is therefore no sign that it's stable. In the other limit, if its carbon can also become graphite with no barrier, which may be too easy, the precursor alone first goes on depositing at 400 °C in rev-vdW-DF2. Only bare C atoms and chains become graphite, so any other fragments can jam the face, and delay that by over 100 K.", "rev-vdW-DF2": 0.0, "r²SCAN+rVV10": 0.0, "optB88-vdW": 0.0, "RPBE": 0.0}, {"member": "H2", "note": "With shared crowding, 100 K. At 350 °C rev-vdW-DF2 favours solid C after RhCp(CO)2, by 1.09 eV an atom. The model keeps such atoms on top, for another dose to remove, so a real film may be less pure, or that solid. The precursor's carbon has no sink in the model's main runs, so any that stays shuts the face, and limits the growth by assumption. A lack of deposition by the precursor alone, or a window's upper end, is therefore no sign that it's stable. In the other limit, if its carbon can also become graphite with no barrier, which may be too easy, the precursor alone first goes on depositing at 400 °C in rev-vdW-DF2. Only bare C atoms and chains become graphite, so any other fragments can jam the face, and delay that by over 100 K. ", "rev-vdW-DF2": 150.0, "r²SCAN+rVV10": 250.0, "optB88-vdW": 100.0, "RPBE": 25.0}, {"member": "H2O", "note": "The precursor's carbon has no sink in the model's main runs, so any that stays shuts the face, and limits the growth by assumption. A lack of deposition by the precursor alone, or a window's upper end, is therefore no sign that it's stable. In the other limit, if its carbon can also become graphite with no barrier, which may be too easy, the precursor alone first goes on depositing at 400 °C in rev-vdW-DF2. Only bare C atoms and chains become graphite, so any other fragments can jam the face, and delay that by over 100 K. At 400 to 425 °C in r²SCAN+rVV10 the cycles don't settle, but swing, and their mean is given. Such swings need the model's uniform layer, and may not be real.", "rev-vdW-DF2": 0.0, "r²SCAN+rVV10": 0.0, "optB88-vdW": 0.0, "RPBE": 0.0}, {"member": "H2O2", "note": "With shared crowding, 0 K. At 300 °C rev-vdW-DF2 favours solid C after RhCp(CO)2, by 0.87 eV an atom; and RhO2 after H2O2, by 0.09 eV an atom. The model keeps such atoms on top, for another dose to remove, so a real film may be less pure, or that solid. Its outcome depends on steps whose tops weren't found. The precursor's carbon has no sink in the model's main runs, so any that stays shuts the face, and limits the growth by assumption. A lack of deposition by the precursor alone, or a window's upper end, is therefore no sign that it's stable. In the other limit, if its carbon can also become graphite with no barrier, which may be too easy, the precursor alone first goes on depositing at 400 °C in rev-vdW-DF2. Only bare C atoms and chains become graphite, so any other fragments can jam the face, and delay that by over 100 K. ", "rev-vdW-DF2": 250.0, "r²SCAN+rVV10": 150.0, "optB88-vdW": 225.0, "RPBE": 125.0}, {"member": "HCHO", "note": "The precursor's carbon has no sink in the model's main runs, so any that stays shuts the face, and limits the growth by assumption. A lack of deposition by the precursor alone, or a window's upper end, is therefore no sign that it's stable. In the other limit, if its carbon can also become graphite with no barrier, which may be too easy, the precursor alone first goes on depositing at 400 °C in rev-vdW-DF2. Only bare C atoms and chains become graphite, so any other fragments can jam the face, and delay that by over 100 K. ", "rev-vdW-DF2": 0.0, "r²SCAN+rVV10": 0.0, "optB88-vdW": 0.0, "RPBE": 0.0}, {"member": "HCOOH", "note": "The precursor's carbon has no sink in the model's main runs, so any that stays shuts the face, and limits the growth by assumption. A lack of deposition by the precursor alone, or a window's upper end, is therefore no sign that it's stable. In the other limit, if its carbon can also become graphite with no barrier, which may be too easy, the precursor alone first goes on depositing at 400 °C in rev-vdW-DF2. Only bare C atoms and chains become graphite, so any other fragments can jam the face, and delay that by over 100 K. ", "rev-vdW-DF2": 0.0, "r²SCAN+rVV10": 0.0, "optB88-vdW": 0.0, "RPBE": 0.0}, {"member": "HI and then H2", "note": "With shared crowding, 100 K. At 350 °C rev-vdW-DF2 favours solid C after RhCp(CO)2, by 1.09 eV an atom; and C after HI, by 0.83 eV an atom. The model keeps such atoms on top, for another dose to remove, so a real film may be less pure, or that solid. The precursor's carbon has no sink in the model's main runs, so any that stays shuts the face, and limits the growth by assumption. A lack of deposition by the precursor alone, or a window's upper end, is therefore no sign that it's stable. In the other limit, if its carbon can also become graphite with no barrier, which may be too easy, the precursor alone first goes on depositing at 400 °C in rev-vdW-DF2. Only bare C atoms and chains become graphite, so any other fragments can jam the face, and delay that by over 100 K. ", "rev-vdW-DF2": 125.0, "r²SCAN+rVV10": 250.0, "optB88-vdW": 100.0, "RPBE": 25.0}, {"member": "N2H4", "note": "The precursor's carbon has no sink in the model's main runs, so any that stays shuts the face, and limits the growth by assumption. A lack of deposition by the precursor alone, or a window's upper end, is therefore no sign that it's stable. In the other limit, if its carbon can also become graphite with no barrier, which may be too easy, the precursor alone first goes on depositing at 400 °C in rev-vdW-DF2. Only bare C atoms and chains become graphite, so any other fragments can jam the face, and delay that by over 100 K. At 400 °C in r²SCAN+rVV10, where no growth is given, Rh starts to deposit within 200 more cycles, though perhaps not as the pure film. A functional was run so long at one temperature at most, so growth may start late at others too. At 400 °C in rev-vdW-DF2; 400 °C in optB88-vdW the cycles don't settle, but swing, and their mean is given. Such swings need the model's uniform layer, and may not be real.", "rev-vdW-DF2": 0.0, "r²SCAN+rVV10": 0.0, "optB88-vdW": 0.0, "RPBE": 50.0}, {"member": "N2O", "note": "With shared crowding, 0 K. At 350 °C rev-vdW-DF2 favours solid C after RhCp(CO)2, by 0.85 eV an atom; and RhO2 after N2O, by 0.07 eV an atom. The model keeps such atoms on top, for another dose to remove, so a real film may be less pure, or that solid. The precursor's carbon has no sink in the model's main runs, so any that stays shuts the face, and limits the growth by assumption. A lack of deposition by the precursor alone, or a window's upper end, is therefore no sign that it's stable. In the other limit, if its carbon can also become graphite with no barrier, which may be too easy, the precursor alone first goes on depositing at 400 °C in rev-vdW-DF2. Only bare C atoms and chains become graphite, so any other fragments can jam the face, and delay that by over 100 K.", "rev-vdW-DF2": 150.0, "r²SCAN+rVV10": 100.0, "optB88-vdW": 175.0, "RPBE": 25.0}, {"member": "NH3", "note": "The precursor's carbon has no sink in the model's main runs, so any that stays shuts the face, and limits the growth by assumption. A lack of deposition by the precursor alone, or a window's upper end, is therefore no sign that it's stable. In the other limit, if its carbon can also become graphite with no barrier, which may be too easy, the precursor alone first goes on depositing at 400 °C in rev-vdW-DF2. Only bare C atoms and chains become graphite, so any other fragments can jam the face, and delay that by over 100 K. At 400 to 425 °C in rev-vdW-DF2; 450 °C in r²SCAN+rVV10; 400 to 425 °C in optB88-vdW the cycles don't settle, but swing, and their mean is given. Such swings need the model's uniform layer, and may not be real.", "rev-vdW-DF2": 0.0, "r²SCAN+rVV10": 0.0, "optB88-vdW": 0.0, "RPBE": 0.0}, {"member": "NH3 and then H2", "note": "With shared crowding, 100 K. At 350 °C rev-vdW-DF2 favours solid C after RhCp(CO)2, by 1.09 eV an atom; and C after NH3, by 0.97 eV an atom. The model keeps such atoms on top, for another dose to remove, so a real film may be less pure, or that solid. The precursor's carbon has no sink in the model's main runs, so any that stays shuts the face, and limits the growth by assumption. A lack of deposition by the precursor alone, or a window's upper end, is therefore no sign that it's stable. In the other limit, if its carbon can also become graphite with no barrier, which may be too easy, the precursor alone first goes on depositing at 400 °C in rev-vdW-DF2. Only bare C atoms and chains become graphite, so any other fragments can jam the face, and delay that by over 100 K. ", "rev-vdW-DF2": 150.0, "r²SCAN+rVV10": 250.0, "optB88-vdW": 100.0, "RPBE": 25.0}, {"member": "O2", "note": "With shared crowding, 25 K. At 275 °C rev-vdW-DF2 favours solid C after RhCp(CO)2, by 0.89 eV an atom; and RhO2 after O2, by 0.39 eV an atom. The model keeps such atoms on top, for another dose to remove, so a real film may be less pure, or that solid. The precursor's carbon has no sink in the model's main runs, so any that stays shuts the face, and limits the growth by assumption. A lack of deposition by the precursor alone, or a window's upper end, is therefore no sign that it's stable. In the other limit, if its carbon can also become graphite with no barrier, which may be too easy, the precursor alone first goes on depositing at 400 °C in rev-vdW-DF2. Only bare C atoms and chains become graphite, so any other fragments can jam the face, and delay that by over 100 K. RhO2 leaves as fast as its vapour pressure in the model allows at 350 to 400 °C in RPBE. That rate is an upper bound, and the pressure can be several powers of ten off, so any etching, onset or end of growth there is unsure.", "rev-vdW-DF2": 275.0, "r²SCAN+rVV10": 200.0, "optB88-vdW": 300.0, "RPBE": 200.0}, {"member": "O2 and then CH3OH", "note": "With shared crowding, 25 K. At 275 °C rev-vdW-DF2 favours solid C after RhCp(CO)2, by 0.97 eV an atom; and RhO2 after O2, by 0.39 eV an atom; and C after CH3OH, by 0.21 eV an atom. The model keeps such atoms on top, for another dose to remove, so a real film may be less pure, or that solid. Its outcome depends on steps whose tops weren't found. The precursor's carbon has no sink in the model's main runs, so any that stays shuts the face, and limits the growth by assumption. A lack of deposition by the precursor alone, or a window's upper end, is therefore no sign that it's stable. In the other limit, if its carbon can also become graphite with no barrier, which may be too easy, the precursor alone first goes on depositing at 400 °C in rev-vdW-DF2. Only bare C atoms and chains become graphite, so any other fragments can jam the face, and delay that by over 100 K. RhO2 leaves as fast as its vapour pressure in the model allows at 350 to 400 °C in RPBE. That rate is an upper bound, and the pressure can be several powers of ten off, so any etching, onset or end of growth there is unsure.", "rev-vdW-DF2": 300.0, "r²SCAN+rVV10": 200.0, "optB88-vdW": 300.0, "RPBE": 200.0}, {"member": "O2 and then H2", "note": "With shared crowding, 125 K. At 250 °C rev-vdW-DF2 favours solid C after RhCp(CO)2, by 0.98 eV an atom; and RhO2 after O2, by 0.38 eV an atom. The model keeps such atoms on top, for another dose to remove, so a real film may be less pure, or that solid. The precursor's carbon has no sink in the model's main runs, so any that stays shuts the face, and limits the growth by assumption. A lack of deposition by the precursor alone, or a window's upper end, is therefore no sign that it's stable. In the other limit, if its carbon can also become graphite with no barrier, which may be too easy, the precursor alone first goes on depositing at 400 °C in rev-vdW-DF2. Only bare C atoms and chains become graphite, so any other fragments can jam the face, and delay that by over 100 K. RhO2 leaves as fast as its vapour pressure in the model allows at 350 to 400 °C in RPBE. That rate is an upper bound, and the pressure can be several powers of ten off, so any etching, onset or end of growth there is unsure. ", "rev-vdW-DF2": 325.0, "r²SCAN+rVV10": 325.0, "optB88-vdW": 325.0, "RPBE": 200.0}, {"member": "O2 and then NH3", "note": "With shared crowding, 50 K. At 275 °C rev-vdW-DF2 favours solid C after RhCp(CO)2, by 0.89 eV an atom; and RhO2 after O2, by 0.39 eV an atom; and RhO2 after NH3, by 0.39 eV an atom. The model keeps such atoms on top, for another dose to remove, so a real film may be less pure, or that solid. The precursor's carbon has no sink in the model's main runs, so any that stays shuts the face, and limits the growth by assumption. A lack of deposition by the precursor alone, or a window's upper end, is therefore no sign that it's stable. In the other limit, if its carbon can also become graphite with no barrier, which may be too easy, the precursor alone first goes on depositing at 400 °C in rev-vdW-DF2. Only bare C atoms and chains become graphite, so any other fragments can jam the face, and delay that by over 100 K. RhO2 leaves as fast as its vapour pressure in the model allows at 350 to 400 °C in RPBE. That rate is an upper bound, and the pressure can be several powers of ten off, so any etching, onset or end of growth there is unsure.", "rev-vdW-DF2": 275.0, "r²SCAN+rVV10": 200.0, "optB88-vdW": 300.0, "RPBE": 200.0}, {"member": "O3", "note": "With shared crowding, 0 K. At 275 °C rev-vdW-DF2 favours solid C after RhCp(CO)2, by 0.88 eV an atom; and RhO2 after O3, by 1.21 eV an atom. The model keeps such atoms on top, for another dose to remove, so a real film may be less pure, or that solid. The precursor's carbon has no sink in the model's main runs, so any that stays shuts the face, and limits the growth by assumption. A lack of deposition by the precursor alone, or a window's upper end, is therefore no sign that it's stable. In the other limit, if its carbon can also become graphite with no barrier, which may be too easy, the precursor alone first goes on depositing at 400 °C in rev-vdW-DF2. Only bare C atoms and chains become graphite, so any other fragments can jam the face, and delay that by over 100 K.", "rev-vdW-DF2": 300.0, "r²SCAN+rVV10": 250.0, "optB88-vdW": 300.0, "RPBE": 175.0}, {"member": "O3 and then H2", "note": "With shared crowding, 125 K. At 250 °C rev-vdW-DF2 favours solid C after RhCp(CO)2, by 0.95 eV an atom; and RhO2 after O3, by 1.24 eV an atom. The model keeps such atoms on top, for another dose to remove, so a real film may be less pure, or that solid. Its outcome depends on steps whose tops weren't found. The precursor's carbon has no sink in the model's main runs, so any that stays shuts the face, and limits the growth by assumption. A lack of deposition by the precursor alone, or a window's upper end, is therefore no sign that it's stable. In the other limit, if its carbon can also become graphite with no barrier, which may be too easy, the precursor alone first goes on depositing at 400 °C in rev-vdW-DF2. Only bare C atoms and chains become graphite, so any other fragments can jam the face, and delay that by over 100 K.", "rev-vdW-DF2": 325.0, "r²SCAN+rVV10": 325.0, "optB88-vdW": 325.0, "RPBE": 300.0}, {"member": "chd", "note": "The precursor's carbon has no sink in the model's main runs, so any that stays shuts the face, and limits the growth by assumption. A lack of deposition by the precursor alone, or a window's upper end, is therefore no sign that it's stable. In the other limit, if its carbon can also become graphite with no barrier, which may be too easy, the precursor alone first goes on depositing at 400 °C in rev-vdW-DF2. Only bare C atoms and chains become graphite, so any other fragments can jam the face, and delay that by over 100 K. ", "rev-vdW-DF2": 0.0, "r²SCAN+rVV10": 0.0, "optB88-vdW": 0.0, "RPBE": 0.0}], "agreement": {"margin": 25.0, "all methods but RPBE": {"on_each_member's_sign": {"agree": 12, "disagree": 0, "too_close_to_tell": 11}, "on_each_pair's_order": {"agree": 151, "disagree": 20, "too_close_to_tell": 82}}, "all methods": {"on_each_member's_sign": {"agree": 7, "disagree": 0, "too_close_to_tell": 16}, "on_each_pair's_order": {"agree": 96, "disagree": 20, "too_close_to_tell": 137}}, "r²SCAN+rVV10 against rev-vdW-DF2": {"on_each_member's_sign": {"agree": 12, "disagree": 0, "too_close_to_tell": 11}, "on_each_pair's_order": {"agree": 155, "disagree": 16, "too_close_to_tell": 82}, "mean_difference": -1.09, "mean_absolute_difference_as_percent_of_the_mean_size": 31.5, "mean_absolute_difference_in_changes_between_members_as_percent_of_their_mean_size": 44.4}, "optB88-vdW against rev-vdW-DF2": {"on_each_member's_sign": {"agree": 12, "disagree": 0, "too_close_to_tell": 11}, "on_each_pair's_order": {"agree": 171, "disagree": 0, "too_close_to_tell": 82}, "mean_difference": -5.43, "mean_absolute_difference_as_percent_of_the_mean_size": 9.9, "mean_absolute_difference_in_changes_between_members_as_percent_of_their_mean_size": 14.4}, "RPBE against rev-vdW-DF2": {"on_each_member's_sign": {"agree": 7, "disagree": 0, "too_close_to_tell": 16}, "on_each_pair's_order": {"agree": 118, "disagree": 0, "too_close_to_tell": 135}, "mean_difference": -52.2, "mean_absolute_difference_as_percent_of_the_mean_size": 46.8, "mean_absolute_difference_in_changes_between_members_as_percent_of_their_mean_size": 46.4}}}]}